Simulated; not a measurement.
{"material": "I222 Ag₂BaSnSe₄(010) on R-3m RbNdS₂(0001)", "family": "junctions of semiconductors and insulators", "design": {"substrate": "RbNdS2", "film": "Ag2BaSnSe4", "fit": 1}, "method": "One abrupt interface between two stoichiometric slabs in vacuum, at 0 K, with the film strained to the substrate. Indices are on the axes of each space group's standard setting. Each crystal was relaxed beforehand in r²SCAN+rVV10 in VASP. The learned potential PET-MAD ranked its faces and endings, and with D3 chose the arrangement, and but for magnetic metals and some other magnets set the film's thinning and inner displacements and each slab's far face, which DFT holds as they are. r²SCAN+rVV10 in our DFT code (PAW, 480 eV, dipole correction) relaxed up to 6 Å on each side of the interface, and the same atoms of each slab alone, for up to three pairs of endings. The values are those of the pair with the highest work of separation less the cost of its two cuts, which is the potential's less what the bare slabs gain in DFT. Band edges are those of the unstrained bulk crystals in HSE06, plus any spin–orbit shift from r²SCAN in VASP, lined up by the atoms' potentials in each slab's middle, and followed to the interface along any field there.", "check_against_measurements": {"summary": "The valence offsets were compared with published measurements on 103 pairs, whatever face was measured, and the conduction offsets on 40, many of them derived from measured gaps. They were 0.91 and 0.93 eV off (root mean square). Half of the valence offsets were within 0.38 eV, but 19 missed by over 1 eV, and the worst by 3.9 eV. Sorted afterwards, those with a face that is said to be made neutral by a partly filled plane, or with a warning of a field, did no better than predicting no change, and those with a gap of over 6 eV were about 1.2 eV off. The work and the dipole are unchecked. About a fifth of the library was added after this comparison: most of its magnets, ordered alloys and semimetals, every crystal of over 24 atoms, and those with Pr, Nd or a noble gas.", "properties": {"valence offset": {"bar": "missed, with a mean error in a change of 0.92 eV, against a bar of 0.35 and 1.76 for predicting no change", "least_change_taken_as_resolved": "0.95 eV"}, "conduction offset": {"bar": "missed, with a mean error in a change of 0.70 eV, against a bar of 0.35 and 1.42 for predicting no change", "least_change_taken_as_resolved": "0.95 eV"}}}, "warnings": ["The 4f electrons of Nd are held in the core, as for a trivalent atom, by pslibrary's PAW files with an added f projector that was set by agreement with VASP.", "In real RbNdS₂, 4f levels can lie inside this gap, which may then be narrower, and neither code has them.", "Nothing tests how far the two crystals would react in time, or whether this interface could be grown. Other faces, endings or oxygen contents can give very different values."], "caution": "Some of these results are doubtful; see the notes after them.", "substrate": {"formula": "RbNdS2", "space_group": "R-3m", "lattice_lengths_A": [4.196, 4.196, 22.913], "face": "(0001)", "cells_in_the_ending": 2, "outer_planes_before_relaxing": "Rb, S₂ at 2.3 Å", "on_the_relaxed_bare_face": "each element's outermost atom lies at a depth of 0.0 Å for Rb, 1.9 Å for S and 3.5 Å for Nd", "hse06_gap_eV": 3.08, "r2scan_rvv10_gap_without_spin_orbit_coupling_eV": 2.53, "spin_orbit_coupling_included": true, "bare_ionisation_energy_eV": 2.46, "bare_electron_affinity_eV": -0.61}, "film": {"formula": "Ag2BaSnSe4", "space_group": "I222", "lattice_lengths_A": [7.139, 7.479, 8.349], "face": "(010)", "cells_in_the_ending": 1, "outer_planes_before_relaxing": "Se₂, Ag₂BaSn at 1.5 Å, Se₂ at 3.0 Å", "on_the_relaxed_bare_face": "each element's outermost atom lies at a depth of 0.0 Å for Se, 1.3 Å for Sn, 1.5 Å for Ag and 1.6 Å for Ba", "note": "The lattice lengths are the unstrained crystal's, and the bare levels the strained film's.", "hse06_gap_eV": 0.87, "r2scan_rvv10_gap_without_spin_orbit_coupling_eV": 0.39, "spin_orbit_coupling_included": true, "bare_ionisation_energy_eV": 5.05, "bare_electron_affinity_eV": 4.18}, "fit": "1 cell of Ag₂BaSnSe₄(010) on 4 of RbNdS₂(0001), with [100] along [1-100], in 61.0 Å² and 96 atoms; the film is strained by +1.8% and +0.5% in the plane and −1.3% along its normal", "values": {"valence_offset_eV": -0.61, "conduction_offset_eV": -2.82, "work_of_separation_J_per_m2": 0.21, "shortest_distance_across_A": 3.5, "interface_dipole_eV": 1.97, "alignment": "staggered (type II), with the lower conduction edge in Ag₂BaSnSe₄ and the higher valence edge in RbNdS₂"}, "standard_errors": {"valence_offset_eV": 0.2, "conduction_offset_eV": 0.2, "interface_dipole_eV": 0.2}, "definitions": {"valence_offset_eV": "The film's valence edge less the substrate's.", "conduction_offset_eV": "The film's conduction edge less the substrate's.", "work_of_separation_J_per_m2": "The energy to part the interface into two relaxed slabs, with the film still strained.", "shortest_distance_across_A": "The shortest distance between an atom of the substrate and one of the film.", "interface_dipole_eV": "How far joining raises the film's levels against the substrate's, from where a common vacuum level puts them.", "standard_errors": "Rough allowances for tied endings, a field in a slab, charge in r²SCAN's bands or a semimetal's gap on the k-mesh. They aren't statistical, and leave out the method's own error."}, "search": ["the learned potential PET-MAD, with D3's dispersion, relaxed 32 placings, and has a work of separation of 0.41 J/m² for this one", "RbNdS₂(0001) is made neutral by a partly filled outer plane, and ends, before relaxing and in 2 cells of its face, in Rb, S₂ at 2.3 Å", "Ag₂BaSnSe₄ ends, before relaxing and in one cell of its face, in Se₂, Ag₂BaSn at 1.5 Å, Se₂ at 3.0 Å", "Ag₂BaSnSe₄ is chiral, and the search may have laid it in either hand", "the potential has no spin, and was given La in place of Nd"], "other_endings": [], "bonding": "shortest distance across 3.50 Å (Se–Rb, the film's atom first); contacts within 1.17 times their covalent radii and 0.7 Å of both atoms' shortest: Se–Rb 4.9 per nm² at 3.50–3.89 Å, Ag–Rb 3.3 per nm² at 3.93–3.99 Å", "structure": {"cell_A": [[-6.294, -3.634, 0.0], [4.196, -7.267, 0.0], [0.0, 0.0, 60.48]], "symbols": "Rb S S Nd Nd S S Rb Rb S S Nd Nd S S Rb Rb S S Nd Nd S S Rb Rb S S Nd Nd S S Rb Rb S S Nd Nd S S Rb Rb S S Nd Nd S S Rb Se Se Ag Ag Ba Sn Se Se Se Se Ag Ag Ba Sn Se Se Se Se Ag Ag Ba Sn Se Se Se Se Ag Ag Ba Sn Se Se Se Se Ag Ag Ba Sn Se Se Se Se Ag Ag Ba Sn Se Se", "substrate_atoms": 48, "positions_from_the_learned_potential_A": [[-2.13, -3.65, 7.2], [-4.18, -4.83, 9.24], [2.07, -8.49, 9.19], [0.01, -2.41, 10.75], [-0.02, -9.7, 10.82], [-2.08, -3.62, 12.36], [4.17, -7.28, 12.36], [-2.1, -1.21, 14.62], [-4.2, -4.84, 14.62], [-4.2, -2.42, 16.91], [-0.0, -2.42, 16.91], [-6.29, -3.63, 18.43], [-2.1, -3.63, 18.43], [-2.1, -1.21, 19.96], [-4.2, -4.84, 19.96], [0.0, -2.42, 22.25], [-4.2, -2.42, 22.25], [-2.12, -3.63, 24.44], [-2.08, -10.89, 24.46], [-4.2, -4.85, 26.1], [2.11, -8.47, 26.02], [-0.01, -2.44, 27.51], [0.02, -9.66, 27.62], [-2.04, -3.61, 29.68], [-0.03, -7.28, 7.2], [-2.08, -8.47, 9.24], [-0.03, -4.86, 9.19], [2.11, -6.05, 10.75], [-2.12, -6.06, 10.82], [0.02, -7.25, 12.36], [2.07, -3.64, 12.36], [0.0, -4.84, 14.62], [-2.1, -8.48, 14.62], [-2.1, -6.06, 16.91], [2.1, -6.06, 16.91], [-4.2, -7.27, 18.43], [0.0, -7.27, 18.43], [0.0, -4.84, 19.96], [-2.1, -8.48, 19.96], [2.1, -6.06, 22.25], [-2.1, -6.06, 22.25], [-0.02, -7.28, 24.44], [-4.17, -7.25, 24.45], [-2.11, -8.49, 26.1], [0.02, -4.84, 25.99], [2.07, -6.05, 27.56], [-2.05, -6.04, 27.57], [-0.0, -7.24, 29.72], [-0.46, -9.34, 53.28], [0.38, -5.13, 53.28], [2.24, -4.25, 51.76], [-2.32, -10.22, 51.76], [-2.14, -3.61, 51.66], [-0.04, -7.23, 51.94], [2.04, -7.69, 50.47], [-2.12, -6.78, 50.47], [0.44, -3.8, 49.51], [-4.73, -3.4, 49.51], [-2.9, -2.3, 48.08], [-1.39, -4.9, 48.08], [3.1, -5.42, 48.08], [1.01, -1.78, 48.07], [-3.26, -5.93, 46.62], [-1.02, -1.27, 46.62], [-0.6, -9.24, 45.85], [0.51, -5.23, 45.85], [2.35, -4.12, 44.39], [3.85, -6.71, 44.4], [-2.14, -3.6, 44.39], [-0.04, -7.24, 44.38], [1.98, -7.75, 42.93], [-2.07, -6.73, 42.93], [0.45, -3.79, 42.16], [-4.73, -3.41, 42.16], [-2.9, -2.3, 40.7], [-1.39, -4.9, 40.71], [3.1, -5.42, 40.7], [1.01, -1.78, 40.69], [-3.26, -5.93, 39.24], [-1.02, -1.27, 39.24], [-0.6, -9.24, 38.47], [0.51, -5.23, 38.47], [-3.91, -7.74, 37.1], [3.83, -6.73, 37.09], [-2.14, -3.6, 37.04], [-0.05, -7.23, 37.02], [2.0, -7.78, 35.58], [-2.09, -6.7, 35.58], [0.28, -3.82, 34.49], [-4.6, -3.41, 34.51], [-2.68, -2.22, 33.3], [-1.66, -4.99, 33.28], [3.1, -5.41, 33.57], [0.99, -1.79, 33.06], [-3.28, -6.22, 31.71], [-1.06, -0.97, 31.75]], "relaxed_positions_A": [[-2.13, -3.65, 7.2], [-4.18, -4.83, 9.24], [2.07, -8.49, 9.19], [0.01, -2.41, 10.75], [-0.02, -9.7, 10.82], [-2.08, -3.62, 12.36], [4.17, -7.28, 12.36], [-2.1, -1.21, 14.62], [-4.2, -4.84, 14.62], [-4.2, -2.42, 16.91], [0.0, -2.42, 16.91], [-6.29, -3.63, 18.43], [-2.1, -3.63, 18.43], [-2.1, -1.21, 19.96], [-4.2, -4.84, 19.96], [0.0, -2.42, 22.25], [-4.2, -2.42, 22.25], [-2.12, -3.65, 24.53], [-2.07, -10.89, 24.55], [-4.21, -4.86, 26.12], [2.12, -8.47, 26.05], [-0.01, -2.44, 27.54], [0.02, -9.67, 27.61], [-2.06, -3.61, 29.61], [-0.03, -7.28, 7.2], [-2.08, -8.47, 9.24], [-0.03, -4.86, 9.19], [2.11, -6.05, 10.75], [-2.12, -6.06, 10.82], [0.02, -7.25, 12.36], [2.07, -3.64, 12.36], [0.0, -4.84, 14.62], [-2.1, -8.48, 14.62], [-2.1, -6.06, 16.91], [2.1, -6.06, 16.91], [-4.2, -7.27, 18.43], [0.0, -7.27, 18.43], [0.0, -4.84, 19.96], [-2.1, -8.48, 19.96], [2.1, -6.06, 22.25], [-2.1, -6.06, 22.25], [-0.01, -7.28, 24.53], [-4.17, -7.26, 24.54], [-2.11, -8.49, 26.11], [0.02, -4.84, 26.04], [2.08, -6.07, 27.58], [-2.06, -6.05, 27.6], [0.03, -7.26, 29.64], [-0.47, -9.34, 53.25], [0.37, -5.12, 53.25], [2.22, -4.24, 51.74], [-2.33, -10.22, 51.74], [-2.16, -3.6, 51.63], [-0.06, -7.23, 51.92], [2.03, -7.69, 50.45], [-2.14, -6.77, 50.45], [0.43, -3.79, 49.49], [-4.74, -3.39, 49.49], [-2.91, -2.3, 48.06], [-1.4, -4.89, 48.06], [3.09, -5.41, 48.05], [0.99, -1.78, 48.05], [-3.28, -5.93, 46.6], [-1.03, -1.27, 46.6], [-0.62, -9.23, 45.82], [0.5, -5.22, 45.82], [2.34, -4.11, 44.37], [3.84, -6.71, 44.37], [-2.16, -3.6, 44.36], [-0.06, -7.23, 44.36], [1.97, -7.74, 42.91], [-2.08, -6.72, 42.91], [0.43, -3.78, 42.13], [-4.75, -3.41, 42.13], [-2.91, -2.3, 40.68], [-1.4, -4.89, 40.68], [3.09, -5.41, 40.67], [0.99, -1.78, 40.67], [-3.28, -5.93, 39.22], [-1.03, -1.27, 39.22], [-0.62, -9.23, 38.45], [0.5, -5.22, 38.44], [-3.95, -7.76, 37.03], [3.85, -6.71, 37.03], [-2.16, -3.6, 36.97], [-0.06, -7.23, 36.98], [2.0, -7.75, 35.56], [-2.12, -6.71, 35.56], [0.27, -3.83, 34.5], [-4.62, -3.38, 34.52], [-2.68, -2.23, 33.3], [-1.67, -4.98, 33.28], [3.08, -5.4, 33.44], [0.98, -1.79, 33.06], [-3.3, -6.17, 31.7], [-1.06, -1.01, 31.74]], "largest_force_eV_per_A": 0.023}, "notes_on_the_results": {"warnings": ["RbNdS₂'s bare levels, and so the dipole, are those of its partly filled plane, and may be far from a real surface's. So may the line-up, where the crystals hardly bond.", "In r²SCAN's narrower gaps the two crystals' bands overlap, so charge that passes between them may make the offsets too small."]}, "run_times": ["structure search with the learned potential PET-MAD and D3 (96 atoms): 198 s on 16 vCPUs (AMD EPYC).", "r²SCAN+rVV10 potentials and edges of a bulk crystal in our DFT code, 2 runs (4 to 8 atoms): 6 to 8 s each on 16 vCPUs (AMD EPYC).", "HSE06 band edges of a bulk crystal in our DFT code (4 atoms): 14 s on 16 vCPUs (AMD EPYC).", "HSE06 band edges of a bulk crystal in our DFT code (8 atoms): 16 s on 16 vCPUs (AMD EPYC).", "r²SCAN+rVV10 relaxation of a slab in our DFT code, 3 runs (48 to 96 atoms): 46 to 280 s each on 16 vCPUs (AMD EPYC).", "r²SCAN+rVV10 single point of a slab in our DFT code, 3 runs (48 to 96 atoms): 49 to 368 s each on 16 vCPUs (AMD EPYC)."]}